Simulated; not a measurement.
{"series": "Guests as interstitials at the (-111) twin boundary of HfO2 (monoclinic)", "what_changes": "the guest or its charge", "about": "These values are gathered from the members' own records, and the series may have further members that aren't given here. A pair of members is compared in the methods that have both. The methods disagree on it if two put it in opposite orders, each by more than any stated margin, and it's otherwise too close to tell if one is within that margin. Signs are counted likewise. A percentage is null where the mean size is within the margin. Agreement between methods doesn't show that they're right.", "quantities": [{"quantity": "segregation energy, in eV: the guest's lowest form at the boundary less its lowest in the bulk, so negative where it's bound", "methods_and_checks": ["r²SCAN relaxations, from a learned potential's search, with the other methods as single points on those structures, scaled to their own lattices. They're at 0 K, with one guest in a small periodic cell. DD-PBE0 is the dielectric-dependent hybrid, with 22.0% of exact exchange, from r²SCAN's ε∞ of the crystal. A guest is kept to its named sort of site, in the bulk too, though it may prefer another. In our tests on 5 cases in oxides, twice the area moved the lowest segregation energy by 0.07 eV on average (12% of the mean size, and at most 0.29 eV). Harder searches on other potentials found a form over 0.05 eV lower, in the bulk or at the boundary, in none of 12 random cases. Our segregation energies in oxides have no lab check, as we found no usable measurement."], "members": [{"member": "H as an interstitial, at charge -1", "note": "The cell's two grains differ in potential. The zero is in the one at smaller z, and against the other every segregation energy would change by about -0.1 eV.", "r²SCAN": -1.69, "HSE06": -1.73, "DD-PBE0": -1.72, "PBEsol": -1.54}, {"member": "H as an interstitial, at charge +1", "note": "The cell's two grains differ in potential. The zero is in the one at smaller z, and against the other every segregation energy would change by about +0.1 eV.", "r²SCAN": -0.87, "HSE06": -0.87, "DD-PBE0": -0.87, "PBEsol": -0.88}], "agreement": {"margin": 0.05, "all methods": {"on_each_member's_sign": {"agree": 2, "disagree": 0}, "on_each_pair's_order": {"agree": 1, "disagree": 0}}, "HSE06 against r²SCAN": {"on_each_member's_sign": {"agree": 2, "disagree": 0}, "on_each_pair's_order": {"agree": 1, "disagree": 0}, "mean_difference": -0.02, "mean_absolute_difference_as_percent_of_the_mean_size": 1.6, "mean_absolute_difference_in_changes_between_members_as_percent_of_their_mean_size": 4.9}, "DD-PBE0 against r²SCAN": {"on_each_member's_sign": {"agree": 2, "disagree": 0}, "on_each_pair's_order": {"agree": 1, "disagree": 0}, "mean_difference": -0.015, "mean_absolute_difference_as_percent_of_the_mean_size": 1.2, "mean_absolute_difference_in_changes_between_members_as_percent_of_their_mean_size": 3.7}, "PBEsol against r²SCAN": {"on_each_member's_sign": {"agree": 2, "disagree": 0}, "on_each_pair's_order": {"agree": 1, "disagree": 0}, "mean_difference": 0.07, "mean_absolute_difference_as_percent_of_the_mean_size": 6.2, "mean_absolute_difference_in_changes_between_members_as_percent_of_their_mean_size": 19.5}}}]}